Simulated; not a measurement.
{"formula": "BaLuF5", "space_group": "C2/c", "property": "relaxed structure and formation energy", "method": {"name": "r²SCAN", "program": "dft", "known_error": "On oxides and halides in our tests, it missed measured formation enthalpies by 0.07 eV per atom and volumes by 1% on average. Its competing phases and elements may have used any of our builds. Put on one zero, their energies agreed within 0.13 meV per atom in nine of ten, but about one magnetic run in fifty ended in another state."}, "notes": ["A learned potential took the relaxation's first steps, and DFT finished it. No distortion of lower symmetry was looked for, except any that an order of spins or orbitals brings, so the crystal may be unstable against one.", "The hull is built from a list of measured and predicted phases of these elements, in the same method. Most of those were relaxed by a learned potential and then loosely by DFT, which in a few left the potential's cell as it was.", "A label such as F1 counts that element's sites, in the structure's order.", "The formation energy is relative to bcc Ba, hcp Lu (ferromagnetic in r²SCAN, unlike the real metal; the moments lower that metal by about 25 meV per Lu atom) and F₂ molecules.", "Our list of phases has no other structure of this formula, so none was compared.", "r²SCAN puts Lu's filled 4f levels above fluorine's 2p band, so a fluoride's gap can be too narrow in r²SCAN. In our tests two Lu fluorides' gaps lay 1.2 to 1.3 eV under those with Y in place of Lu, against 0.2 to 0.3 in HSE06.", "The gap of a halide in r²SCAN is typically 25 to 35% too narrow, by our tests."], "structure": {"cell": {"a": 4.401, "b": 15.986, "c": 5.796, "beta": 92.53}, "sites": [["Ba", "4e", 0, 0.1713, 0.25], ["Lu", "4e", 0, 0.4267, 0.25], ["F", "4e", 0, 0.8832, 0.25], ["F", "8f", 0.0114, 0.3179, 0.013], ["F", "8f", 0.2268, 0.4673, 0.5906]], "relaxed_in": "r²SCAN", "before_relaxation": {"source": "a guess, made by putting other elements into another crystal's structure, and relaxing or resizing it with learned potentials", "space_group": "C2/c", "cell": {"a": 4.387, "b": 15.999, "c": 5.806, "beta": 92.78}, "sites": [["Ba", "4e", 0, 0.1712, 0.25], ["Lu", "4e", 0, 0.4271, 0.25], ["F", "4e", 0, 0.8837, 0.25], ["F", "8f", 0.0115, 0.318, 0.0137], ["F", "8f", 0.2271, 0.4672, 0.5913]]}}, "values": {"formation_energy_eV_per_atom": -4.339, "energy_above_hull_meV_per_atom": 0, "cohesive_energy_eV_per_atom": 5.88, "band_gap_eV": 7.71, "gap_is_direct": true, "least_direct_gap_eV": 7.71, "density_g_per_cm3": 6.64, "volume_Å3_per_atom": 14.55, "magnetic_order": "none", "dimensions_of_bonding": 3, "is_polar": false, "nearest_neighbours_Å": {"Lu–F": 2.19, "Ba–F": 2.67}, "neighbours": {"Ba": "10 F at 2.67 to 3.03 Å", "Lu": "8 F at 2.19 to 2.31 Å [LuF₈ square antiprism]", "F1": "2 Lu at 2.31 Å (145° apart) and 2 Ba at 3.03 Å", "F2": "1 Lu at 2.22 Å and 3 Ba (1 at 2.67, 1 at 2.70 and 1 at 2.72 Å)", "F3": "2 Lu at 2.19 and 2.27 Å (113° apart) and 1 Ba at 2.67 Å"}, "shortest_distances_of_other_pairs_Å": {"Lu–Lu": 3.73, "Ba–Lu": 3.89}, "lowest_mixture_of_other_formulas": [{"formula": "BaLu2F8", "space_group": "C2/m", "share_of_atoms": 0.524, "formation_energy_eV_per_atom": -4.376, "structure_is_by_analogy": true}, {"formula": "Ba2LuF7", "space_group": "P2_1/c", "share_of_atoms": 0.476, "formation_energy_eV_per_atom": -4.295, "structure_is_by_analogy": true}], "energy_above_that_mixture_meV_per_atom": -2}, "notes_on_the_results": {"notes": ["Through its 10 F, Ba shares faces with 2 Lu, edges with 6 Ba and 3 Lu, and corners with 2 Ba and 2 Lu. Through its 8 F, Lu shares faces with 2 Ba, edges with 3 Ba and 2 Lu, and corners with 2 Ba and 2 Lu.", "The relaxed crystal is itself among the listed phases, one built by analogy with a form of BaYF₅.", "No moments survive from a start with parallel spins.", "The band gap is direct, at Γ."]}, "run_times": {"relaxation_and_ground_state": ["The learned potential PET-MAD, first guess at the structure, which DFT may not use (14 atoms): 15 s on 4 vCPUs (AMD EPYC).", "r²SCAN single point (14 atoms, 48 k-points, spin-polarised): 37 s on 4 vCPUs (Intel Xeon).", "r²SCAN single point (14 atoms, 216 k-points): 6 s on 16 vCPUs (AMD EPYC).", "r²SCAN relaxation (14 atoms, 48 k-points, 5 steps): 13 s on 16 vCPUs (Intel Xeon).", "r²SCAN single point with band energies (14 atoms, 48 k-points, bands at 120 k-points): 14 s on 16 vCPUs (Intel Xeon).", "r²SCAN single point with band energies (14 atoms, 48 k-points, bands at 19 k-points): 28 s on 4 vCPUs (Intel Xeon).", "Together these used 14 vCPU-minutes."]}}